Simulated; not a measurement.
{"formula": "Cm2(CN2)3", "space_group": "C2/m", "property": "magnetic ground state among collinear orders", "method": {"name": "r²SCAN", "program": "dft", "known_error": "On compounds of Ce, Yb and the actinides in our tests, it told rightly whether a magnet has a net moment or is an antiferromagnet in 29 of 41, and gave moments to 30 of 43 that have no magnetic order."}, "notes": ["The moments are spins alone, and a site's is that within a sphere whose radius is about 0.4 of its atom's shortest bond.", "The values with spin–orbit coupling rest on a further run, with no atom moved and the spins started along c. All the others leave it out.", "Nearly all the compounds of Cm from which the hull is built are copies of like elements' compounds, so a missing competing phase is likelier than usual.", "The gap in r²SCAN is typically 20 to 30% too narrow, by our tests."], "caution": "Some of these results are doubtful; see the notes after them.", "values": {"magnetic_order": "antiferromagnetic", "kind_of_order_is_decided_in_this_method": true, "net_moment_μB_per_formula_unit": 0.0, "site_moments_μB": {"Cm": [6.46, -6.46]}, "with_spin_orbit": {"sizes_of_spin_moments_μB": {"Cm": 6.28}}, "without_it_on_the_same_k_points": {"sizes_of_spin_moments_μB": {"Cm": 6.46}}, "list_of_orders": [{"order": "the ground state's order (spins opposed in all of the Cm–Cm pairs at 3.91 Å, all at 3.94 Å, half at 4.07 Å and all at 5.30 Å)", "energy_meV_per_magnetic_atom": -10.8}, {"order": "spins opposed in none of the Cm–Cm pairs at 3.91 Å, all at 3.94 Å, all at 4.07 Å and all at 5.30 Å", "energy_meV_per_magnetic_atom": -10.3}, {"order": "spins opposed in all of the Cm–Cm pairs at 3.91 Å, all at 3.94 Å, half at 4.07 Å and none at 5.30 Å", "energy_meV_per_magnetic_atom": -9.4}, {"order": "spins opposed in all of the Cm–Cm pairs at 3.91 Å, none at 3.94 Å, half at 4.07 Å and all at 5.30 Å", "energy_meV_per_magnetic_atom": -9.3}, {"order": "parallel spins", "energy_meV_per_magnetic_atom": 0}]}, "structure": {"cell": {"a": 14.708, "b": 3.905, "c": 5.297, "beta": 96.29}, "sites": [["Cm", "4i", 0.1342, 0, 0.5719], ["C", "2a", 0, 0, 0], ["C", "4i", 0.3281, 0, 0.9059], ["N", "4i", 0.0109, 0, 0.2324], ["N", "4i", 0.3108, 0, 0.6714], ["N", "4i", 0.3423, 0, 0.1354]], "relaxed_in": "r²SCAN", "starting_structure": "a guess, made by putting other elements into another crystal's structure, with its cell estimated from like compounds, by learned potentials and a fit to DFT's volumes"}, "ground_state": {"method": "r²SCAN", "program": "dft", "energy_above_hull_meV_per_atom": 0}, "notes_on_the_results": {"notes": ["By their coarse meshes of k-points, the list's energies can be several meV off.", "Spins are opposed in all of the Cm–Cm pairs at 3.91 Å and in all at 3.94 Å. The spins form (111) layers 1.2 to 1.8 Å apart, two up and two down.", "This is the lowest state found from 12 collinear starts. The list's distances and energies, per Cm, are from rougher runs with fewer k-points, on the structure relaxed from parallel spins. With the full k-points, and relaxed only where that promised a gain, this state lies 10.9 meV per Cm below parallel spins. Relaxing this order promised next to no gain, so its structure is the one to which the parallel start relaxed. The list leaves out further states, from −9.0 up."]}}